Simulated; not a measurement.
{"material": "F-43m ZnS(110) on F-43m ZnTe(110)", "family": "junctions of semiconductors and insulators", "design": {"substrate": "ZnTe", "film": "ZnS", "fit": 1}, "method": "One abrupt interface between two stoichiometric slabs in vacuum, at 0 K, with the film strained to the substrate. Indices are on the axes of each space group's standard setting. Each crystal was relaxed beforehand in r²SCAN+rVV10 in VASP. The learned potential PET-MAD ranked its faces and endings, and with D3 chose the arrangement, and but for magnetic metals and some other magnets set the film's thinning and inner displacements and each slab's far face, which DFT holds as they are. r²SCAN+rVV10 in our DFT code (PAW, 480 eV, dipole correction) relaxed up to 6 Å on each side of the interface, and the same atoms of each slab alone, for up to three pairs of endings. The values are those of the pair with the highest work of separation less the cost of its two cuts, which is the potential's less what the bare slabs gain in DFT. Band edges are those of the unstrained bulk crystals in HSE06, plus any spin–orbit shift from r²SCAN in VASP, lined up by the atoms' potentials in each slab's middle, and followed to the interface along any field there.", "check_against_measurements": {"summary": "The valence offsets were compared with published measurements on 103 pairs, whatever face was measured, and the conduction offsets on 40, many of them derived from measured gaps. They were 0.91 and 0.93 eV off (root mean square). Half of the valence offsets were within 0.38 eV, but 19 missed by over 1 eV, and the worst by 3.9 eV. Sorted afterwards, those with a face that is said to be made neutral by a partly filled plane, or with a warning of a field, did no better than predicting no change, and those with a gap of over 6 eV were about 1.2 eV off. The work and the dipole are unchecked. About a fifth of the library was added after this comparison: most of its magnets, ordered alloys and semimetals, every crystal of over 24 atoms, and those with Pr, Nd or a noble gas.", "properties": {"valence offset": {"bar": "missed, with a mean error in a change of 0.92 eV, against a bar of 0.35 and 1.76 for predicting no change", "least_change_taken_as_resolved": "0.95 eV"}, "conduction offset": {"bar": "missed, with a mean error in a change of 0.70 eV, against a bar of 0.35 and 1.42 for predicting no change", "least_change_taken_as_resolved": "0.95 eV"}}}, "known_limit": "Our DFT code often warns that a k-mesh, which is shifted off Γ, lacks the crystal's symmetry. For 107 bulk crystals with that warning, the HSE06 gaps were within 0.1 eV of VASP's. Its effect on the slabs is untested.", "warnings": ["Nothing tests how far the two crystals would react in time, or whether this interface could be grown. Other faces, endings or oxygen contents can give very different values."], "substrate": {"formula": "ZnTe", "space_group": "F-43m", "lattice_lengths_A": [6.085, 6.085, 6.085], "face": "(110)", "cells_in_the_ending": 1, "outer_planes_before_relaxing": "ZnTe, ZnTe at 2.2 Å", "on_the_relaxed_bare_face": "each element's outermost atom lies at a depth of 0.0 Å for Te and 0.7 Å for Zn", "hse06_gap_eV": 2.03, "r2scan_rvv10_gap_without_spin_orbit_coupling_eV": 1.83, "spin_orbit_coupling_included": true, "bare_ionisation_energy_eV": 5.37, "bare_electron_affinity_eV": 3.34}, "film": {"formula": "ZnS", "space_group": "F-43m", "lattice_lengths_A": [5.37, 5.37, 5.37], "face": "(110)", "cells_in_the_ending": 1, "outer_planes_before_relaxing": "ZnS, ZnS at 1.9 Å", "on_the_relaxed_bare_face": "each element's outermost atom lies at a depth of 0.0 Å for S and 0.6 Å for Zn", "note": "The lattice lengths are the unstrained crystal's, and the bare levels the strained film's.", "hse06_gap_eV": 3.4, "r2scan_rvv10_gap_without_spin_orbit_coupling_eV": 2.7, "spin_orbit_coupling_included": true, "bare_ionisation_energy_eV": 6.78, "bare_electron_affinity_eV": 3.37}, "fit": "4 cells of ZnS(110) on 3 of ZnTe(110), with [1-10] along [1-1-2], in 78.6 Å² and 134 atoms; the film is strained by −1.9% and −1.9% in the plane and +1.6% along its normal", "values": {"valence_offset_eV": -1.38, "conduction_offset_eV": -0.01, "work_of_separation_J_per_m2": 0.17, "shortest_distance_across_A": 3.53, "interface_dipole_eV": 0.03, "alignment": "between types I and II, as the two conduction edges are nearly level"}, "standard_errors": {}, "definitions": {"valence_offset_eV": "The film's valence edge less the substrate's.", "conduction_offset_eV": "The film's conduction edge less the substrate's.", "work_of_separation_J_per_m2": "The energy to part the interface into two relaxed slabs, with the film still strained.", "shortest_distance_across_A": "The shortest distance between an atom of the substrate and one of the film.", "interface_dipole_eV": "How far joining raises the film's levels against the substrate's, from where a common vacuum level puts them."}, "search": ["the learned potential PET-MAD, with D3's dispersion, relaxed 32 placings, and has a work of separation of 0.17 J/m² for this one", "ZnTe ends, before relaxing and in one cell of its face, in ZnTe, ZnTe at 2.2 Å", "ZnS ends, before relaxing and in one cell of its face, in ZnS, ZnS at 1.9 Å"], "other_endings": [], "bonding": "shortest distance across 3.53 Å (S–Te, the film's atom first); contacts within 1.17 times their covalent radii and 0.7 Å of both atoms' shortest: none", "structure": {"cell_A": [[4.303, 6.085, 0.0], [-8.606, 6.085, 0.0], [0.0, 0.0, 51.84]], "symbols": "Zn Te Zn Te Zn Te Zn Te Zn Te Zn Te Zn Te Zn Te Zn Te Zn Te Zn Te Zn Te Zn Te Zn Te Zn Te Zn Te Zn Te Zn Te Zn Te Zn Te Zn Te Zn Te Zn Te Zn Te Zn Te Zn Te Zn Te Zn S Zn S Zn S Zn S Zn S Zn S Zn S Zn S Zn S Zn S Zn S Zn S Zn S Zn S Zn S Zn S Zn S Zn S Zn S Zn S Zn S Zn S Zn S Zn S Zn S Zn S Zn S Zn S Zn S Zn S Zn S Zn S Zn S Zn S Zn S Zn S Zn S Zn S Zn S Zn S", "substrate_atoms": 54, "positions_from_the_learned_potential_A": [[-4.31, 5.62, 7.48], [-2.15, 10.49, 6.75], [-2.15, 9.14, 9.01], [-4.31, 7.61, 9.12], [-4.3, 12.16, 11.27], [-2.15, 10.63, 11.22], [-2.15, 9.13, 13.39], [-4.3, 7.61, 13.39], [-4.3, 6.09, 15.54], [-2.15, 10.65, 15.54], [-2.15, 9.13, 17.69], [-4.3, 7.61, 17.69], [-4.29, 6.07, 19.82], [-2.14, 10.64, 19.85], [-2.15, 9.17, 22.07], [-4.28, 7.61, 21.96], [-4.29, 5.67, 23.67], [-2.16, 10.55, 24.31], [-4.31, 11.7, 7.48], [2.15, 4.4, 6.75], [2.15, 3.06, 9.01], [-0.0, 1.53, 9.12], [0.0, 6.07, 11.27], [2.15, 4.55, 11.22], [-6.45, 9.13, 13.39], [-0.0, 1.52, 13.39], [0.0, 0.0, 15.54], [2.15, 4.56, 15.54], [2.15, 3.04, 17.69], [-0.0, 1.52, 17.69], [-4.3, 12.15, 19.81], [2.15, 4.55, 19.84], [-6.44, 9.12, 22.01], [-0.01, 1.54, 21.94], [-4.31, 11.73, 23.58], [2.17, 4.36, 24.25], [-0.01, 5.62, 7.48], [-2.15, 4.4, 6.75], [-2.15, 3.06, 9.01], [-0.0, 7.61, 9.12], [-4.3, 6.07, 11.27], [-2.15, 4.55, 11.22], [-2.15, 3.04, 13.39], [0.0, 7.61, 13.39], [-0.0, 6.09, 15.54], [-2.15, 4.56, 15.54], [-2.15, 3.04, 17.69], [-0.0, 7.61, 17.69], [0.0, 6.09, 19.83], [-2.14, 4.55, 19.87], [-2.15, 3.08, 22.1], [0.0, 7.62, 21.99], [0.01, 5.61, 23.63], [-2.15, 4.42, 24.37], [-3.34, 9.6, 44.5], [-7.45, 5.66, 45.09], [-1.94, 6.33, 43.1], [-1.98, 8.64, 42.98], [-3.04, 9.39, 41.06], [-5.22, 8.65, 41.11], [-8.41, 6.33, 39.16], [-1.98, 8.64, 39.16], [-3.03, 9.38, 37.23], [-7.36, 5.59, 37.23], [-1.95, 6.33, 35.3], [-1.98, 8.64, 35.3], [-3.03, 9.38, 33.38], [-5.21, 8.64, 33.37], [-1.97, 6.34, 31.48], [-1.99, 8.64, 31.43], [-3.02, 9.35, 29.44], [-5.21, 8.64, 29.53], [-2.25, 6.51, 28.03], [-2.07, 8.65, 27.46], [0.96, 6.56, 44.5], [-3.14, 2.61, 45.09], [-6.24, 9.37, 43.1], [2.33, 5.59, 42.98], [1.27, 6.34, 41.06], [-0.92, 5.61, 41.11], [-4.1, 3.29, 39.16], [2.32, 5.59, 39.16], [1.28, 6.33, 37.23], [-3.06, 2.55, 37.23], [-6.25, 9.38, 35.3], [2.32, 5.59, 35.3], [1.28, 6.33, 33.38], [-0.9, 5.59, 33.37], [-6.26, 9.38, 31.47], [2.31, 5.6, 31.44], [1.28, 6.36, 29.49], [-0.89, 5.58, 29.56], [2.05, 3.53, 27.98], [2.23, 5.71, 27.51], [-5.49, 6.56, 44.5], [-5.29, 8.7, 45.09], [-4.09, 3.29, 43.1], [-4.13, 5.59, 42.98], [-5.19, 6.34, 41.06], [-7.37, 5.61, 41.11], [-6.25, 9.38, 39.16], [-4.13, 5.59, 39.16], [-5.18, 6.33, 37.23], [-5.21, 8.64, 37.23], [-4.1, 3.29, 35.3], [-4.13, 5.59, 35.3], [-5.18, 6.33, 33.38], [-7.36, 5.59, 33.37], [-4.11, 3.31, 31.48], [-4.15, 5.62, 31.42], [-5.18, 6.34, 29.43], [-7.35, 5.58, 29.55], [-4.42, 3.49, 28.0], [-4.23, 5.65, 27.44], [-1.19, 3.51, 44.5], [-0.99, 5.66, 45.09], [-8.39, 6.33, 43.1], [0.18, 2.55, 42.98], [-0.89, 3.3, 41.06], [-3.07, 2.56, 41.11], [-1.95, 6.33, 39.16], [0.17, 2.55, 39.16], [-0.88, 3.29, 37.23], [-0.9, 5.59, 37.23], [-8.41, 6.33, 35.3], [0.17, 2.55, 35.3], [-0.88, 3.29, 33.38], [-3.06, 2.55, 33.37], [-8.41, 6.34, 31.47], [0.16, 2.56, 31.42], [-0.85, 3.27, 29.42], [-3.05, 2.58, 29.55], [-0.08, 0.48, 28.03], [0.1, 2.62, 27.42]], "relaxed_positions_A": [[-4.31, 5.62, 7.48], [-2.15, 10.49, 6.75], [-2.15, 9.14, 9.01], [-4.31, 7.61, 9.12], [-4.3, 12.16, 11.27], [-2.15, 10.63, 11.22], [-2.15, 9.13, 13.39], [-4.3, 7.61, 13.39], [-4.3, 6.09, 15.54], [-2.15, 10.65, 15.54], [-2.15, 9.13, 17.69], [-4.3, 7.61, 17.69], [-4.29, 6.07, 19.82], [-2.14, 10.64, 19.85], [-2.15, 9.17, 22.07], [-4.28, 7.61, 21.96], [-4.29, 5.67, 23.67], [-2.16, 10.55, 24.31], [-4.31, 11.7, 7.48], [2.15, 4.4, 6.75], [2.15, 3.06, 9.01], [-0.0, 1.53, 9.12], [0.0, 6.07, 11.27], [2.15, 4.55, 11.22], [-6.45, 9.13, 13.39], [0.0, 1.52, 13.39], [0.0, 0.0, 15.54], [2.15, 4.56, 15.54], [2.15, 3.04, 17.69], [0.0, 1.52, 17.69], [-4.3, 12.15, 19.81], [2.15, 4.55, 19.84], [-6.44, 9.12, 22.01], [-0.01, 1.54, 21.94], [-4.31, 11.73, 23.58], [2.17, 4.36, 24.25], [-0.01, 5.62, 7.48], [-2.15, 4.4, 6.75], [-2.15, 3.06, 9.01], [-0.0, 7.61, 9.12], [-4.3, 6.07, 11.27], [-2.15, 4.55, 11.22], [-2.15, 3.04, 13.39], [0.0, 7.61, 13.39], [0.0, 6.09, 15.54], [-2.15, 4.56, 15.54], [-2.15, 3.04, 17.69], [0.0, 7.61, 17.69], [0.0, 6.09, 19.83], [-2.14, 4.55, 19.87], [-2.15, 3.08, 22.1], [0.0, 7.62, 21.99], [0.01, 5.61, 23.63], [-2.15, 4.42, 24.37], [-3.34, 9.6, 44.5], [-7.45, 5.66, 45.09], [-1.94, 6.33, 43.1], [-1.98, 8.64, 42.98], [-3.04, 9.39, 41.06], [-5.22, 8.65, 41.11], [-8.41, 6.33, 39.16], [-1.98, 8.64, 39.16], [-3.03, 9.38, 37.23], [-7.36, 5.59, 37.23], [-1.95, 6.33, 35.3], [-1.98, 8.64, 35.3], [-3.03, 9.38, 33.38], [-5.21, 8.64, 33.37], [-1.97, 6.34, 31.48], [-1.99, 8.64, 31.43], [-3.02, 9.35, 29.44], [-5.21, 8.64, 29.53], [-2.25, 6.51, 28.03], [-2.07, 8.65, 27.46], [0.96, 6.56, 44.5], [-3.14, 2.61, 45.09], [-6.24, 9.37, 43.1], [2.33, 5.59, 42.98], [1.27, 6.34, 41.06], [-0.92, 5.61, 41.11], [-4.1, 3.29, 39.16], [2.32, 5.59, 39.16], [1.28, 6.33, 37.23], [-3.06, 2.55, 37.23], [-6.25, 9.38, 35.3], [2.32, 5.59, 35.3], [1.28, 6.33, 33.38], [-0.9, 5.59, 33.37], [-6.26, 9.38, 31.47], [2.31, 5.6, 31.44], [1.28, 6.36, 29.49], [-0.89, 5.58, 29.56], [2.05, 3.53, 27.98], [2.23, 5.71, 27.51], [-5.49, 6.56, 44.5], [-5.29, 8.7, 45.09], [-4.09, 3.29, 43.1], [-4.13, 5.59, 42.98], [-5.19, 6.34, 41.06], [-7.37, 5.61, 41.11], [-6.25, 9.38, 39.16], [-4.13, 5.59, 39.16], [-5.18, 6.33, 37.23], [-5.21, 8.64, 37.23], [-4.1, 3.29, 35.3], [-4.13, 5.59, 35.3], [-5.18, 6.33, 33.38], [-7.36, 5.59, 33.37], [-4.11, 3.31, 31.48], [-4.15, 5.62, 31.42], [-5.18, 6.34, 29.43], [-7.35, 5.58, 29.55], [-4.42, 3.49, 28.0], [-4.23, 5.65, 27.44], [-1.19, 3.51, 44.5], [-0.99, 5.66, 45.09], [-8.39, 6.33, 43.1], [0.18, 2.55, 42.98], [-0.89, 3.3, 41.06], [-3.07, 2.56, 41.11], [-1.95, 6.33, 39.16], [0.17, 2.55, 39.16], [-0.88, 3.29, 37.23], [-0.9, 5.59, 37.23], [-8.41, 6.33, 35.3], [0.17, 2.55, 35.3], [-0.88, 3.29, 33.38], [-3.06, 2.55, 33.37], [-8.41, 6.34, 31.47], [0.16, 2.56, 31.42], [-0.85, 3.27, 29.42], [-3.05, 2.58, 29.55], [-0.08, 0.48, 28.03], [0.1, 2.62, 27.42]], "largest_force_eV_per_A": 0.079}, "run_times": ["structure search with the learned potential PET-MAD and D3 (134 atoms): 162 s on 16 vCPUs (AMD EPYC).", "r²SCAN+rVV10 potentials and edges of a bulk crystal in our DFT code, 2 runs (2 atoms): 4 s each on 16 vCPUs (AMD EPYC).", "HSE06 band edges of a bulk crystal in our DFT code, 2 runs (2 atoms): 9 to 26 s each on 16 vCPUs (Intel Xeon).", "r²SCAN+rVV10 relaxation of a slab in our DFT code, 3 runs (54 to 134 atoms): 25 to 120 s each on 16 vCPUs (AMD EPYC, Intel Xeon).", "r²SCAN+rVV10 single point of a slab in our DFT code, 3 runs (54 to 134 atoms): 29 to 112 s each on 16 vCPUs (AMD EPYC)."]}